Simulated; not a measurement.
{"series": "Competing phases: perovskite ATiO₃ with 6 Zr for Ti in 8 formula units, with its cations in a quasi-random order, stress-free", "what_changes": "A", "about": "These values are gathered from the members' own records, and the series may have further members that aren't given here. A pair of members is compared in the methods that have both. The methods disagree on it if two put it in opposite orders, each by more than any stated margin, and it's otherwise too close to tell if one is within that margin. Signs are counted likewise. A percentage is null where the mean size is within the margin. Agreement between methods doesn't show that they're right.", "quantities": [{"quantity": "its energy over the compounds into which it could split, in meV per formula unit", "methods_and_checks": ["DFT in VASP at 0 K, in small ordered cells, from structures that the learned potential PET-MAD proposed. Each functional has its own relaxations, but for HSE06, which is on the r²SCAN+rVV10 structures. For such cells it has no check against measurements. A doped cell is one arrangement in one shape of cell, either of which can decide the sign of a change."], "members": [{"member": "Ba", "note": "As the cell repeats, its remaining Ti atoms form endless rows of sites under 4 Å apart.", "r²SCAN+rVV10": 29.8, "PBEsol": 32.4, "LDA": 39.1, "HSE06": 23.4}, {"member": "Ca", "note": "As the cell repeats, its remaining Ti atoms form endless rows of sites under 4 Å apart.", "r²SCAN+rVV10": 60.2, "PBEsol": 53.4, "LDA": 60.9, "HSE06": 55.8}, {"member": "Pb", "note": "As the cell repeats, its remaining Ti atoms form endless rows of sites under 4 Å apart.", "r²SCAN+rVV10": 37.7, "PBEsol": 35.6, "LDA": 36.9, "HSE06": 43.9}, {"member": "Sr", "note": "As the cell repeats, its remaining Ti atoms form endless rows of sites under 4 Å apart.", "r²SCAN+rVV10": 60.5, "PBEsol": 56.2, "LDA": 64.3, "HSE06": 57.1}], "agreement": {"margin": 1.5, "all methods": {"on_each_member's_sign": {"agree": 4, "disagree": 0}, "on_each_pair's_order": {"agree": 4, "disagree": 1, "too_close_to_tell": 1}}, "PBEsol against r²SCAN+rVV10": {"on_each_member's_sign": {"agree": 4, "disagree": 0}, "on_each_pair's_order": {"agree": 5, "disagree": 0, "too_close_to_tell": 1}, "mean_difference": -2.65, "mean_absolute_difference_as_percent_of_the_mean_size": 8.4, "mean_absolute_difference_in_changes_between_members_as_percent_of_their_mean_size": 26.5}, "LDA against r²SCAN+rVV10": {"on_each_member's_sign": {"agree": 4, "disagree": 0}, "on_each_pair's_order": {"agree": 4, "disagree": 1, "too_close_to_tell": 1}, "mean_difference": 3.25, "mean_absolute_difference_as_percent_of_the_mean_size": 7.8, "mean_absolute_difference_in_changes_between_members_as_percent_of_their_mean_size": 29.1}, "HSE06 against r²SCAN+rVV10": {"on_each_member's_sign": {"agree": 4, "disagree": 0}, "on_each_pair's_order": {"agree": 5, "disagree": 0, "too_close_to_tell": 1}, "mean_difference": -2.0, "mean_absolute_difference_as_percent_of_the_mean_size": 10.8, "mean_absolute_difference_in_changes_between_members_as_percent_of_their_mean_size": 33.9}}}]}